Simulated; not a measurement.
{"material": "Fm-3m NaCl(100) on R-3m NaTmS₂(10-14)", "family": "junctions of semiconductors and insulators", "design": {"substrate": "NaTmS2", "film": "NaCl", "fit": 1}, "method": "One abrupt interface between two stoichiometric slabs in vacuum, at 0 K, with the film strained to the substrate. Indices are on the axes of each space group's standard setting. Each crystal was relaxed beforehand in r²SCAN+rVV10 in VASP. The learned potential PET-MAD ranked its faces and endings, and with D3 chose the arrangement, and but for magnetic metals and some other magnets set the film's thinning and inner displacements and each slab's far face, which DFT holds as they are. r²SCAN+rVV10 in our DFT code (PAW, 480 eV, dipole correction) relaxed up to 6 Å on each side of the interface, and the same atoms of each slab alone, for up to three pairs of endings. The values are those of the pair with the highest work of separation less the cost of its two cuts, which is the potential's less what the bare slabs gain in DFT. Band edges are those of the unstrained bulk crystals in HSE06, plus any spin–orbit shift from r²SCAN in VASP, lined up by the atoms' potentials in each slab's middle, and followed to the interface along any field there.", "check_against_measurements": {"summary": "The valence offsets were compared with published measurements on 103 pairs, whatever face was measured, and the conduction offsets on 40, many of them derived from measured gaps. They were 0.91 and 0.93 eV off (root mean square). Half of the valence offsets were within 0.38 eV, but 19 missed by over 1 eV, and the worst by 3.9 eV. Sorted afterwards, those with a face that is said to be made neutral by a partly filled plane, or with a warning of a field, did no better than predicting no change, and those with a gap of over 6 eV were about 1.2 eV off. The work and the dipole are unchecked. About a fifth of the library was added after this comparison: most of its magnets, ordered alloys and semimetals, every crystal of over 24 atoms, and those with Pr, Nd or a noble gas.", "properties": {"valence offset": {"bar": "missed, with a mean error in a change of 0.92 eV, against a bar of 0.35 and 1.76 for predicting no change", "least_change_taken_as_resolved": "0.95 eV"}, "conduction offset": {"bar": "missed, with a mean error in a change of 0.70 eV, against a bar of 0.35 and 1.42 for predicting no change", "least_change_taken_as_resolved": "0.95 eV"}}}, "known_limit": "Where our DFT code holds a lanthanide's 4f shell in the core, it uses pslibrary's PAW files with an added f projector. That projector was set by agreement with VASP, so a repeat in VASP isn't wholly independent. Our DFT code often warns that a k-mesh, which is shifted off Γ, lacks the crystal's symmetry. For 107 bulk crystals with that warning, the HSE06 gaps were within 0.1 eV of VASP's. Its effect on the slabs is untested.", "warnings": ["The 4f electrons of Tm are held in the core, as for a trivalent atom, by pslibrary's PAW files with an added f projector that was set by agreement with VASP.", "Nothing tests how far the two crystals would react in time, or whether this interface could be grown. Other faces, endings or oxygen contents can give very different values."], "substrate": {"formula": "NaTmS2", "space_group": "R-3m", "lattice_lengths_A": [3.896, 3.896, 19.649], "face": "(10-14)", "cells_in_the_ending": 1, "outer_planes_before_relaxing": "NaTmS₂, NaTmS₂ at 2.9 Å", "on_the_relaxed_bare_face": "each element's outermost atom lies at a depth of 0.0 Å for S, 0.1 Å for Na and 0.3 Å for Tm", "hse06_gap_eV": 3.17, "r2scan_rvv10_gap_without_spin_orbit_coupling_eV": 2.67, "spin_orbit_coupling_included": true, "bare_ionisation_energy_eV": 5.76, "bare_electron_affinity_eV": 2.6}, "film": {"formula": "NaCl", "space_group": "Fm-3m", "lattice_lengths_A": [5.551, 5.551, 5.551], "face": "(100)", "cells_in_the_ending": 1, "outer_planes_before_relaxing": "NaCl, NaCl at 2.8 Å", "on_the_relaxed_bare_face": "each element's outermost atom lies at a depth of 0.0 Å for Cl and 0.1 Å for Na", "note": "The lattice lengths are the unstrained crystal's, and the bare levels the strained film's.", "hse06_gap_eV": 6.69, "r2scan_rvv10_gap_without_spin_orbit_coupling_eV": 6.02, "spin_orbit_coupling_included": false, "bare_ionisation_energy_eV": 7.56, "bare_electron_affinity_eV": 0.87}, "fit": "2 cells of NaCl(100) on 1 of NaTmS₂(10-14), with [011] along [1-210], in 31.0 Å² and 56 atoms; the film is strained by +1.2% and −0.8% in the plane and +0.1% along its normal", "values": {"valence_offset_eV": -2.6, "conduction_offset_eV": 0.91, "work_of_separation_J_per_m2": 0.78, "shortest_distance_across_A": 2.76, "interface_dipole_eV": -0.81, "alignment": "straddling (type I), with the lower conduction edge in NaTmS₂ and the higher valence edge in NaTmS₂"}, "standard_errors": {}, "definitions": {"valence_offset_eV": "The film's valence edge less the substrate's.", "conduction_offset_eV": "The film's conduction edge less the substrate's.", "work_of_separation_J_per_m2": "The energy to part the interface into two relaxed slabs, with the film still strained.", "shortest_distance_across_A": "The shortest distance between an atom of the substrate and one of the film.", "interface_dipole_eV": "How far joining raises the film's levels against the substrate's, from where a common vacuum level puts them."}, "search": ["the learned potential PET-MAD, with D3's dispersion, relaxed 32 placings, and has a work of separation of 0.85 J/m² for this one", "NaTmS₂ ends, before relaxing and in one cell of its face, in NaTmS₂, NaTmS₂ at 2.9 Å", "NaCl ends, before relaxing and in one cell of its face, in NaCl, NaCl at 2.8 Å", "the potential has no spin, and was given Y in place of Tm"], "other_endings": [], "bonding": "shortest distance across 2.76 Å (Na–S, the film's atom first); contacts within 1.17 times their covalent radii and 0.7 Å of both atoms' shortest: Na–S 6.5 per nm² at 2.76–2.84 Å, Cl–Tm 3.2 per nm² at 2.81 Å, Cl–Na 3.2 per nm² at 2.86 Å", "structure": {"cell_A": [[3.896, 0.0, 0.0], [0.0, 7.946, 0.0], [0.0, 0.0, 50.4]], "symbols": "S Na Tm S S Na Tm S S Na Tm S S Na Tm S S Na Tm S S Na Tm S S Na Tm S Na Cl Na Cl Na Cl Na Cl Na Cl Na Cl Na Cl Na Cl Na Cl Na Cl Na Cl Na Cl Na Cl Na Cl", "substrate_atoms": 28, "positions_from_the_learned_potential_A": [[1.95, 6.44, 6.93], [0.0, 4.38, 7.06], [0.0, 0.28, 7.23], [1.95, 2.21, 7.14], [0.0, 0.43, 9.88], [1.95, 6.29, 9.87], [1.95, 2.36, 9.88], [3.9, 4.24, 9.97], [1.95, 2.41, 12.65], [0.0, 0.3, 12.73], [0.0, 4.28, 12.73], [1.95, 6.14, 12.81], [0.0, 4.32, 15.43], [1.95, 2.22, 15.51], [1.95, 6.19, 15.51], [3.9, 0.11, 15.6], [1.95, 6.23, 18.21], [0.0, 4.13, 18.29], [0.0, 0.15, 18.29], [1.95, 2.02, 18.38], [0.0, 0.19, 21.04], [1.95, 6.07, 21.13], [1.95, 2.08, 21.14], [0.0, 3.98, 21.18], [1.95, 2.18, 23.88], [0.0, 0.04, 23.96], [0.0, 4.13, 23.9], [1.95, 5.94, 23.98], [1.94, 6.03, 43.36], [3.89, 0.07, 43.47], [0.0, 0.08, 40.65], [1.94, 6.03, 40.62], [1.94, 2.06, 37.86], [3.89, 0.07, 37.86], [3.89, 0.07, 35.08], [1.94, 2.06, 35.08], [1.94, 2.06, 32.3], [3.89, 0.07, 32.3], [3.9, 0.07, 29.55], [1.94, 2.06, 29.49], [1.95, 1.97, 26.72], [0.0, 0.07, 26.78], [1.94, 2.06, 43.36], [3.89, 4.04, 43.47], [0.0, 4.05, 40.65], [1.94, 2.06, 40.62], [1.94, 6.03, 37.86], [3.89, 4.04, 37.86], [3.89, 4.04, 35.08], [1.94, 6.03, 35.08], [1.94, 6.03, 32.3], [3.89, 4.04, 32.3], [0.0, 4.03, 29.57], [1.95, 6.01, 29.5], [1.95, 6.09, 26.75], [3.89, 4.01, 26.7]], "relaxed_positions_A": [[1.95, 6.44, 6.93], [0.0, 4.38, 7.06], [0.0, 0.28, 7.23], [1.95, 2.21, 7.14], [0.0, 0.43, 9.88], [1.95, 6.29, 9.87], [1.95, 2.36, 9.88], [3.9, 4.24, 9.97], [1.95, 2.41, 12.65], [0.0, 0.3, 12.73], [0.0, 4.28, 12.73], [1.95, 6.14, 12.81], [0.0, 4.32, 15.43], [1.95, 2.22, 15.51], [1.95, 6.19, 15.51], [3.9, 0.11, 15.6], [1.95, 6.23, 18.21], [0.0, 4.13, 18.29], [0.0, 0.15, 18.29], [1.95, 2.02, 18.38], [0.0, 0.22, 21.0], [1.95, 6.06, 21.09], [1.95, 2.07, 21.09], [0.0, 3.94, 21.15], [1.95, 2.18, 23.81], [0.0, 0.02, 23.88], [0.0, 4.09, 23.8], [1.95, 5.87, 23.92], [1.95, 6.02, 43.32], [3.9, 0.06, 43.43], [0.01, 0.06, 40.61], [1.95, 6.02, 40.58], [1.95, 2.05, 37.82], [3.89, 0.06, 37.82], [3.89, 0.06, 35.04], [1.95, 2.05, 35.04], [1.95, 2.05, 32.26], [3.89, 0.06, 32.26], [3.9, 0.06, 29.48], [1.95, 2.06, 29.46], [1.95, 1.98, 26.64], [0.0, 0.06, 26.74], [1.95, 2.04, 43.32], [3.9, 4.03, 43.43], [0.01, 4.04, 40.61], [1.95, 2.04, 40.58], [1.95, 6.02, 37.82], [3.89, 4.03, 37.82], [3.89, 4.03, 35.04], [1.95, 6.02, 35.04], [1.95, 6.02, 32.26], [3.89, 4.03, 32.26], [-0.0, 4.03, 29.47], [1.95, 6.0, 29.46], [1.95, 6.06, 26.67], [3.9, 3.99, 26.61]], "largest_force_eV_per_A": 0.031}, "run_times": ["structure search with the learned potential PET-MAD and D3 (56 atoms): 74 s on 16 vCPUs (AMD EPYC).", "r²SCAN+rVV10 potentials and edges of a bulk crystal in our DFT code, 2 runs (2 to 4 atoms): 4 to 8 s each on 16 vCPUs (AMD EPYC, Intel Xeon).", "HSE06 band edges of a bulk crystal in our DFT code (4 atoms): 19 s on 16 vCPUs (AMD EPYC).", "HSE06 band edges of a bulk crystal in our DFT code (2 atoms): 5 s on 16 vCPUs (Intel Xeon).", "r²SCAN+rVV10 relaxation of a slab in our DFT code, 3 runs (28 to 56 atoms): 27 to 68 s each on 16 vCPUs (Intel Xeon).", "r²SCAN+rVV10 single point of a slab in our DFT code, 3 runs (28 to 56 atoms): 24 to 62 s each on 16 vCPUs (Intel Xeon)."]}